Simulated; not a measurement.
{"material": "Fm-3m HfN(100) on Pnna GeAsSe(001)", "family": "metals on semiconductors and insulators", "design": {"substrate": "GeAsSe", "film": "HfN", "fit": 1}, "method": "One abrupt interface between two stoichiometric slabs in vacuum, at 0 K, with the film strained to the substrate. Each crystal was relaxed beforehand in r²SCAN+rVV10 in VASP. The learned potential PET-MAD ranked its faces and endings, and with D3 chose the arrangement, and but for a ferromagnet set the film's thinning and inner displacements and each slab's far face, which DFT holds as they are. r²SCAN+rVV10 in our DFT code (PAW, 480 eV, dipole correction) relaxed up to 6 Å on each side of the interface, and the same atoms of each slab alone, for up to three pairs of endings. The values are those of the pair with the highest work of separation less what its two cuts cost in the potential. Band edges are those of the unstrained bulk crystals in HSE06, plus any spin–orbit shift from r²SCAN in VASP, lined up by the atoms' potentials in each slab's middle, and followed to the interface along any field there.", "check_against_measurements": {"summary": "The barriers were compared with published measurements on 249 pairs, whatever face was measured and with a pair's two barriers related by its measured gap, and were 0.45 eV off for electrons and 0.53 for holes (root mean square), with the largest misses on wide gaps. Their differences between two substrates under one metal beat predicting none, though for electrons only narrowly without the gaps of over 5 eV, but those between two metals on one substrate didn't: they were 0.44 eV off against 0.38, though 70% of those measured at 0.2 eV or more had the right sign. The works were compared with those of 62 pairs, mostly from liquid drops on ceramics or glass and then raised by 28% (the median by which the solid metals' calculated surface energies exceed their liquids' measured surface tensions), and were 0.76 J/m² too high on average, most of all on nitrides, SiC and diamond, and their differences were worse than predicting none (1.04 against 0.54 J/m²). The dipole is unchecked. Where two metals' barriers were calculated to differ by 0.65 eV or more, the measured difference was typically a third of that, so a ranking of metals is the calculation's, and may not hold in real contacts. The 25 electron barriers that were calculated at 0.6 eV or less, with 1.5 eV or more for holes, were 0.5 eV too low on average. About a fifth of the library was added after this comparison: most of its magnets, ordered alloys and semimetals, every crystal of over 24 atoms, and those with Pr, Nd or a noble gas. Eleven electron barriers with those metals, seven of them Cr's, were then 0.77 eV off, or 0.43 without Cr on BN, which was 2.2 eV too low. Three more were stopped unfinished.", "properties": {"electron barrier": {"bar": "missed, with an error in a change of substrate of 0.63 eV, against a bar of 0.40 and 1.31 for predicting no change", "least_change_taken_as_resolved": "0.65 eV"}, "hole barrier": {"bar": "missed, with an error in a change of substrate of 0.80 eV, against a bar of 0.40 and 1.71 for predicting no change", "least_change_taken_as_resolved": "0.8 eV"}}, "failed": {"a barrier's change between two metals on one substrate": "an error of 0.44 eV, against a bar of 0.40 and 0.38 for predicting no change", "work of separation": "an error in a change of 1.04 J/m², against a bar of 0.45 and 0.54 for predicting no change"}}, "known_limit": "Against measurements of liquid metals on crystals with a gap, this method's works of separation did worse than predicting no change. They are those of ideal, clean faces, and can be many times the measured ones, above all on diamond, SiC and nitrides.", "warnings": ["Nothing tests whether the two crystals would react, or whether this interface could be grown. Other faces, endings or oxygen contents can give very different values."], "caution": "Some of these results are doubtful; see the notes after them.", "substrate": {"formula": "GeAsSe", "space_group": "Pnna", "lattice_lengths_A": [5.091, 10.189, 11.843], "face": "(001)", "cells_in_the_ending": 1, "outer_planes_before_relaxing": "As₂Se₂, Ge₃ at 1.6 Å, Ge at 1.8 Å", "hse06_gap_eV": 2.28, "spin_orbit_coupling_included": true, "bare_ionisation_energy_eV": 6.04, "bare_electron_affinity_eV": 3.76}, "film": {"formula": "HfN", "space_group": "Fm-3m", "lattice_lengths_A": [4.514, 4.514, 4.514], "face": "(100)", "cells_in_the_ending": 1, "outer_planes_before_relaxing": "HfN, HfN at 2.3 Å", "bare_work_function_eV": 2.24}, "fit": "10 cells of HfN(100) on 2 of GeAsSe(001), with [021] along [100], in 103.7 Å² and 216 atoms; the film is strained by +0.9% and +0.9% in the plane and −0.1% along its normal", "values": {"electron_barrier_eV": 0.92, "hole_barrier_eV": 1.36, "work_of_separation_J_per_m2": 1.16, "shortest_distance_across_A": 2.7, "interface_dipole_eV": -2.44}, "standard_errors": {}, "definitions": {"electron_barrier_eV": "The substrate's conduction edge less the Fermi level.", "hole_barrier_eV": "The Fermi level less the substrate's valence edge.", "work_of_separation_J_per_m2": "The energy to part the interface into two relaxed slabs, with the film still strained.", "shortest_distance_across_A": "The shortest distance between an atom of the substrate and one of the film.", "interface_dipole_eV": "How far joining raises the film's levels against the substrate's, from where a common vacuum level puts them."}, "search": ["the learned potential PET-MAD, with D3's dispersion, relaxed 32 placings, and has a work of separation of 1.03 J/m² for this one", "GeAsSe ends, before relaxing and in one cell of its face, in As₂Se₂, Ge₃ at 1.6 Å, Ge at 1.8 Å", "HfN ends, before relaxing and in one cell of its face, in HfN, HfN at 2.3 Å"], "other_endings": [], "bonding": "shortest distance across 2.70 Å (Hf–As, the film's atom first); contacts within 1.17 times their covalent radii and 0.7 Å of both atoms' shortest: Hf–As 3.9 per nm² at 2.70–3.13 Å, Hf–Se 4.8 per nm² at 2.75–2.85 Å", "structure": {"cell_A": [[10.182, 0.0, 0.0], [0.0, 10.189, 0.0], [0.0, 0.0, 50.4]], "symbols": "Se Se As As Ge Ge Ge Ge As As Se Se Se Se As As Ge Ge Ge Ge As As Se Se Se Se As As Ge Ge Ge Ge As As Se Se Se Se As As Ge Ge Ge Ge As As Se Se Se Se As As Ge Ge Ge Ge As As Se Se Se Se As As Ge Ge Ge Ge As As Se Se Se Se As As Ge Ge Ge Ge As As Se Se Se Se As As Ge Ge Ge Ge As As Se Se Hf N Hf N Hf N Hf N Hf N Hf N Hf N Hf N Hf N Hf N Hf N Hf N Hf N Hf N Hf N Hf N Hf N Hf N Hf N Hf N Hf N Hf N Hf N Hf N Hf N Hf N Hf N Hf N Hf N Hf N Hf N Hf N Hf N Hf N Hf N Hf N Hf N Hf N Hf N Hf N Hf N Hf N Hf N Hf N Hf N Hf N Hf N Hf N Hf N Hf N Hf N Hf N Hf N Hf N Hf N Hf N Hf N Hf N Hf N Hf N", "substrate_atoms": 96, "positions_from_the_learned_potential_A": [[4.74, 1.58, 7.58], [2.9, 8.61, 7.57], [0.4, 5.96, 7.85], [2.15, 4.23, 7.85], [3.82, 10.19, 9.06], [1.52, 7.64, 9.25], [1.03, 2.56, 9.25], [3.82, 5.1, 9.45], [0.41, 9.31, 10.66], [2.15, 0.88, 10.65], [4.72, 3.49, 10.93], [2.92, 6.7, 10.93], [0.36, 6.69, 13.55], [2.18, 3.5, 13.55], [4.69, 0.87, 13.79], [2.95, 9.32, 13.79], [1.27, 5.09, 15.04], [3.6, 2.55, 15.21], [4.04, 7.64, 15.21], [1.27, 0.0, 15.39], [4.69, 4.22, 16.64], [2.95, 5.97, 16.64], [0.36, 8.6, 16.88], [2.18, 1.59, 16.88], [4.73, 1.59, 19.47], [2.91, 8.6, 19.47], [0.4, 5.97, 19.71], [2.15, 4.22, 19.71], [3.82, 0.0, 20.96], [1.5, 7.64, 21.14], [1.05, 2.55, 21.14], [3.82, 5.09, 21.31], [0.4, 9.32, 22.56], [2.15, 0.87, 22.56], [4.73, 3.5, 22.8], [2.91, 6.69, 22.8], [10.04, 6.58, 25.32], [2.22, 3.84, 25.54], [4.56, 0.68, 25.56], [3.23, 8.82, 26.03], [1.7, 5.94, 26.84], [3.58, 2.5, 26.88], [4.65, 7.51, 27.59], [1.51, 9.9, 27.36], [5.13, 3.56, 28.49], [3.78, 5.59, 28.86], [0.39, 8.3, 28.72], [2.15, 1.61, 28.72], [9.83, 1.58, 7.58], [7.99, 8.61, 7.57], [5.49, 5.96, 7.85], [7.24, 4.23, 7.85], [8.91, 10.19, 9.06], [6.61, 7.64, 9.25], [6.12, 2.56, 9.25], [8.91, 5.1, 9.45], [5.5, 9.31, 10.66], [7.24, 0.88, 10.65], [9.81, 3.49, 10.93], [8.02, 6.7, 10.93], [5.46, 6.69, 13.55], [7.27, 3.5, 13.55], [9.78, 0.87, 13.79], [8.04, 9.32, 13.79], [6.36, 5.09, 15.04], [8.69, 2.55, 15.21], [9.13, 7.64, 15.21], [6.36, 0.0, 15.39], [9.78, 4.22, 16.64], [8.04, 5.97, 16.64], [5.46, 8.6, 16.88], [7.27, 1.59, 16.88], [9.82, 1.59, 19.47], [8.0, 8.6, 19.47], [5.49, 5.97, 19.71], [7.24, 4.22, 19.71], [8.91, 0.0, 20.96], [6.59, 7.64, 21.14], [6.14, 2.55, 21.14], [8.91, 5.09, 21.31], [5.49, 9.32, 22.56], [7.24, 0.87, 22.56], [9.82, 3.5, 22.8], [8.0, 6.69, 22.8], [5.89, 6.51, 25.8], [7.95, 3.39, 25.72], [0.06, 0.85, 25.74], [8.15, 9.73, 25.73], [6.77, 4.78, 27.15], [9.7, 2.73, 27.31], [8.84, 7.7, 26.98], [6.53, 0.82, 27.17], [0.23, 4.77, 28.61], [8.2, 5.95, 28.73], [6.12, 9.1, 28.77], [8.44, 1.86, 29.17], [5.27, 7.74, 42.63], [6.28, 9.78, 42.83], [6.28, 9.78, 40.48], [5.26, 7.74, 40.51], [5.26, 7.74, 38.24], [6.28, 9.78, 38.24], [6.28, 9.78, 35.98], [5.26, 7.74, 36.02], [5.27, 7.72, 33.76], [6.28, 9.77, 33.66], [6.24, 9.73, 31.43], [5.26, 7.72, 31.54], [6.28, 4.69, 42.63], [7.3, 6.73, 42.83], [7.3, 6.73, 40.48], [6.28, 4.69, 40.51], [6.28, 4.69, 38.24], [7.3, 6.73, 38.24], [7.3, 6.72, 35.97], [6.28, 4.69, 36.01], [6.29, 4.68, 33.74], [7.31, 6.72, 33.64], [7.34, 6.69, 31.44], [6.3, 4.67, 31.5], [7.3, 1.63, 42.63], [8.32, 3.67, 42.83], [8.32, 3.67, 40.48], [7.3, 1.63, 40.51], [7.3, 1.63, 38.24], [8.31, 3.67, 38.24], [8.31, 3.67, 35.98], [7.3, 1.63, 36.02], [7.29, 1.62, 33.77], [8.32, 3.66, 33.63], [8.34, 3.63, 31.38], [7.21, 1.6, 31.61], [2.21, 6.73, 42.63], [3.23, 8.76, 42.83], [3.23, 8.76, 40.48], [2.21, 6.73, 40.51], [2.21, 6.73, 38.24], [3.22, 8.76, 38.24], [3.22, 8.76, 35.97], [2.21, 6.72, 36.02], [2.2, 6.72, 33.76], [3.22, 8.76, 33.7], [3.22, 8.76, 31.58], [2.19, 6.74, 31.52], [3.23, 3.67, 42.63], [4.25, 5.71, 42.83], [4.24, 5.71, 40.48], [3.23, 3.67, 40.51], [3.22, 3.67, 38.24], [4.24, 5.71, 38.24], [4.24, 5.7, 35.98], [3.23, 3.67, 36.01], [3.22, 3.67, 33.75], [4.24, 5.7, 33.71], [4.25, 5.73, 31.48], [3.22, 3.66, 31.51], [4.25, 0.61, 42.63], [5.27, 2.65, 42.83], [5.26, 2.65, 40.48], [4.24, 0.61, 40.51], [4.24, 0.61, 38.24], [5.26, 2.65, 38.24], [5.26, 2.65, 35.97], [4.24, 0.61, 36.02], [4.25, 0.62, 33.76], [5.25, 2.65, 33.66], [5.26, 2.67, 31.48], [4.25, 0.61, 31.49], [9.34, 5.71, 42.63], [0.18, 7.75, 42.83], [0.17, 7.74, 40.48], [9.34, 5.71, 40.51], [9.33, 5.71, 38.24], [0.17, 7.74, 38.24], [0.17, 7.75, 35.97], [9.34, 5.71, 36.02], [9.34, 5.7, 33.76], [0.17, 7.75, 33.67], [0.19, 7.78, 31.47], [9.36, 5.7, 31.57], [0.17, 2.65, 42.63], [1.19, 4.69, 42.83], [1.19, 4.69, 40.48], [0.17, 2.65, 40.51], [0.17, 2.65, 38.24], [1.19, 4.69, 38.24], [1.19, 4.69, 35.98], [0.17, 2.65, 36.02], [0.17, 2.66, 33.76], [1.19, 4.69, 33.65], [1.17, 4.69, 31.42], [0.22, 2.66, 31.58], [1.19, 9.78, 42.63], [2.21, 1.63, 42.83], [2.21, 1.63, 40.48], [1.19, 9.78, 40.51], [1.19, 9.78, 38.24], [2.21, 1.63, 38.24], [2.21, 1.63, 35.98], [1.19, 9.78, 36.02], [1.17, 9.79, 33.77], [2.21, 1.63, 33.68], [2.23, 1.62, 31.48], [1.2, 9.8, 31.52], [8.32, 8.76, 42.63], [9.34, 0.61, 42.83], [9.34, 0.61, 40.48], [8.32, 8.76, 40.51], [8.31, 8.76, 38.24], [9.33, 0.61, 38.24], [9.33, 0.61, 35.97], [8.31, 8.76, 36.01], [8.31, 8.76, 33.74], [9.32, 0.62, 33.65], [9.34, 0.62, 31.44], [8.32, 8.77, 31.5]], "relaxed_positions_A": [[4.74, 1.58, 7.58], [2.9, 8.61, 7.57], [0.4, 5.96, 7.85], [2.15, 4.23, 7.85], [3.82, 10.19, 9.06], [1.52, 7.64, 9.25], [1.03, 2.56, 9.25], [3.82, 5.1, 9.45], [0.41, 9.31, 10.66], [2.15, 0.88, 10.65], [4.72, 3.49, 10.93], [2.92, 6.7, 10.93], [0.36, 6.69, 13.55], [2.18, 3.5, 13.55], [4.69, 0.87, 13.79], [2.95, 9.32, 13.79], [1.27, 5.09, 15.04], [3.6, 2.55, 15.21], [4.04, 7.64, 15.21], [1.27, 0.0, 15.39], [4.69, 4.22, 16.64], [2.95, 5.97, 16.64], [0.36, 8.6, 16.88], [2.18, 1.59, 16.88], [4.73, 1.59, 19.47], [2.91, 8.6, 19.47], [0.4, 5.97, 19.71], [2.15, 4.22, 19.71], [3.82, 0.0, 20.96], [1.5, 7.64, 21.14], [1.05, 2.55, 21.14], [3.82, 5.09, 21.31], [0.4, 9.32, 22.56], [2.15, 0.87, 22.56], [4.73, 3.5, 22.8], [2.91, 6.69, 22.8], [10.02, 6.61, 25.29], [2.22, 3.84, 25.57], [4.52, 0.67, 25.51], [3.2, 8.86, 25.99], [1.69, 5.97, 26.8], [3.63, 2.51, 26.88], [4.6, 7.52, 27.58], [1.49, 9.94, 27.34], [5.13, 3.61, 28.52], [3.74, 5.58, 28.85], [0.36, 8.39, 28.73], [2.22, 1.57, 28.72], [9.83, 1.58, 7.58], [7.99, 8.61, 7.57], [5.49, 5.96, 7.85], [7.24, 4.23, 7.85], [8.91, 10.19, 9.06], [6.61, 7.64, 9.25], [6.12, 2.56, 9.25], [8.91, 5.1, 9.45], [5.5, 9.31, 10.66], [7.24, 0.88, 10.65], [9.81, 3.49, 10.93], [8.02, 6.7, 10.93], [5.46, 6.69, 13.55], [7.27, 3.5, 13.55], [9.78, 0.87, 13.79], [8.04, 9.32, 13.79], [6.36, 5.09, 15.04], [8.69, 2.55, 15.21], [9.13, 7.64, 15.21], [6.36, 0.0, 15.39], [9.78, 4.22, 16.64], [8.04, 5.97, 16.64], [5.46, 8.6, 16.88], [7.27, 1.59, 16.88], [9.82, 1.59, 19.47], [8.0, 8.6, 19.47], [5.49, 5.97, 19.71], [7.24, 4.22, 19.71], [8.91, 0.0, 20.96], [6.59, 7.64, 21.14], [6.14, 2.55, 21.14], [8.91, 5.09, 21.31], [5.49, 9.32, 22.56], [7.24, 0.87, 22.56], [9.82, 3.5, 22.8], [8.0, 6.69, 22.8], [5.88, 6.53, 25.81], [7.93, 3.39, 25.72], [0.02, 0.86, 25.73], [8.14, 9.71, 25.72], [6.79, 4.8, 27.16], [9.69, 2.75, 27.3], [8.86, 7.71, 26.98], [6.51, 0.83, 27.17], [0.23, 4.8, 28.6], [8.25, 5.96, 28.73], [6.03, 9.13, 28.76], [8.45, 1.87, 29.16], [5.27, 7.74, 42.63], [6.29, 9.78, 42.82], [6.29, 9.78, 40.48], [5.27, 7.74, 40.5], [5.27, 7.74, 38.23], [6.29, 9.78, 38.23], [6.29, 9.77, 35.95], [5.27, 7.74, 36.04], [5.28, 7.72, 33.78], [6.28, 9.77, 33.66], [6.26, 9.74, 31.46], [5.26, 7.72, 31.55], [6.29, 4.68, 42.63], [7.31, 6.72, 42.82], [7.31, 6.72, 40.48], [6.29, 4.68, 40.5], [6.29, 4.68, 38.23], [7.3, 6.72, 38.23], [7.31, 6.72, 35.94], [6.29, 4.68, 36.03], [6.3, 4.68, 33.76], [7.31, 6.71, 33.64], [7.34, 6.68, 31.46], [6.3, 4.67, 31.51], [7.31, 1.63, 42.63], [8.33, 3.66, 42.82], [8.33, 3.66, 40.48], [7.31, 1.62, 40.5], [7.3, 1.62, 38.23], [8.32, 3.66, 38.23], [8.32, 3.66, 35.95], [7.31, 1.62, 36.04], [7.3, 1.62, 33.77], [8.33, 3.66, 33.62], [8.35, 3.63, 31.4], [7.22, 1.59, 31.61], [2.22, 6.72, 42.63], [3.24, 8.76, 42.82], [3.23, 8.76, 40.48], [2.22, 6.72, 40.5], [2.21, 6.72, 38.23], [3.23, 8.76, 38.23], [3.23, 8.76, 35.94], [2.21, 6.72, 36.04], [2.21, 6.71, 33.77], [3.23, 8.76, 33.67], [3.23, 8.76, 31.58], [2.2, 6.74, 31.54], [3.24, 3.66, 42.63], [4.26, 5.7, 42.82], [4.25, 5.7, 40.48], [3.23, 3.66, 40.5], [3.23, 3.66, 38.23], [4.25, 5.7, 38.23], [4.25, 5.7, 35.95], [3.23, 3.67, 36.03], [3.22, 3.67, 33.77], [4.25, 5.69, 33.7], [4.25, 5.73, 31.5], [3.22, 3.66, 31.52], [4.26, 0.61, 42.63], [5.27, 2.64, 42.82], [5.27, 2.64, 40.48], [4.25, 0.61, 40.5], [4.25, 0.61, 38.23], [5.27, 2.64, 38.23], [5.26, 2.64, 35.94], [4.25, 0.6, 36.04], [4.26, 0.62, 33.78], [5.27, 2.65, 33.65], [5.27, 2.66, 31.49], [4.25, 0.61, 31.53], [9.35, 5.7, 42.63], [0.18, 7.74, 42.82], [0.18, 7.74, 40.48], [9.34, 5.7, 40.5], [9.34, 5.7, 38.23], [0.18, 7.74, 38.23], [0.17, 7.74, 35.94], [9.34, 5.7, 36.03], [9.35, 5.7, 33.76], [0.18, 7.74, 33.66], [0.19, 7.77, 31.49], [9.36, 5.7, 31.57], [0.18, 2.64, 42.63], [1.2, 4.68, 42.82], [1.2, 4.68, 40.48], [0.18, 2.64, 40.5], [0.18, 2.64, 38.23], [1.2, 4.68, 38.23], [1.2, 4.68, 35.95], [0.17, 2.64, 36.03], [0.18, 2.65, 33.77], [1.2, 4.69, 33.64], [1.18, 4.69, 31.44], [0.23, 2.66, 31.58], [1.2, 9.78, 42.63], [2.22, 1.63, 42.82], [2.22, 1.62, 40.48], [1.2, 9.78, 40.5], [1.2, 9.78, 38.23], [2.21, 1.62, 38.23], [2.21, 1.63, 35.95], [1.2, 9.78, 36.04], [1.18, 9.79, 33.77], [2.22, 1.63, 33.67], [2.22, 1.62, 31.5], [1.21, 9.8, 31.53], [8.33, 8.76, 42.63], [9.35, 0.61, 42.82], [9.34, 0.61, 40.48], [8.33, 8.76, 40.5], [8.32, 8.76, 38.23], [9.34, 0.61, 38.23], [9.34, 0.6, 35.94], [8.32, 8.76, 36.03], [8.32, 8.76, 33.77], [9.34, 0.61, 33.63], [9.34, 0.61, 31.44], [8.32, 8.76, 31.52]], "largest_force_eV_per_A": 0.042}, "notes_on_the_results": {"warnings": ["The interface has rearranged, moving an atom of Se in GeAsSe by 1.3 Å. The work includes that, and another search could end elsewhere."]}, "run_times": ["structure search with the learned potential PET-MAD and D3 (216 atoms): 350 s on 16 vCPUs (AMD EPYC).", "r²SCAN+rVV10 potentials and edges of a bulk crystal in our DFT code (24 atoms): 32 s on 16 vCPUs (Intel Xeon).", "HSE06 band edges of a bulk crystal in our DFT code (24 atoms): 33 s on 60 vCPUs (Intel Xeon).", "r²SCAN+rVV10 relaxation of a slab in our DFT code, 3 runs (96 to 216 atoms): 68 to 1,105 s each on 16 vCPUs (AMD EPYC, Intel Xeon).", "r²SCAN+rVV10 single point of a slab in our DFT code (216 atoms): 928 s on 60 vCPUs (AMD EPYC).", "r²SCAN+rVV10 single point of a slab in our DFT code, 2 runs (96 to 120 atoms): 113 to 240 s each on 16 vCPUs (AMD EPYC, Intel Xeon)."]}